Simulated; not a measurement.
{"property": "nucleation of a metal on a surface: a small cluster, flat against heaped", "metal": "Mn", "atoms": 6, "substrate": "bare RuO₂(110)", "series": ["Mn clusters on bare RuO₂(110), by the number of atoms", "Clusters of 6 atoms on bare RuO₂(110), by the metal", "Clusters of 6 Mn atoms, by the substrate"], "slab": "The slab was cut from the bulk crystal, with 3 trilayers. The lowest is held at the bulk's places. Its cell has 108 atoms. This slab's lowest state is magnetic in r²SCAN+rVV10, and more weakly so in RPBE, which wasn't checked against a measurement.", "method": "Plane-wave PAW DFT, with a dipole correction, a 3×3 k-mesh and 0.15 eV of Gaussian smearing, from which the energies are extrapolated to none. PBEsol (cutoff 510 eV) chose the structures. r²SCAN+rVV10 (570 eV) and RPBE (510 eV) relaxed those again wherever they give a value, with no wider search. All are on r²SCAN+rVV10's lattice. In the DFT code each final energy had a search for lower electronic states with collinear spins, which doesn't try every magnetic order. There is no spin–orbit, zero-point or thermal term, and no vibrations were calculated. The free atom is in each method's lowest state, which needn't be the real atom's.", "search": "The learned potentials PET-MAD-S v1.6.0 and PET-OMat-S v1.0.0 (with D3) and a third one relaxed 566 random, grown and altered starts, and any that split or came within 4.3 Å of its periodic image was dropped. PBEsol at 450 eV on a 2×2 k-mesh shifted off Γ began to relax 23 of their low structures, and went on with 9, of which 4 had the full settings. A potential also chose some of the relaxations' steps, but every structure here ends on DFT's own forces (at most 0.06 eV/Å, or 0.08 in the other relaxed methods).", "definitions": "A cluster is heaped if an atom sits on top of others, or stands over 1.2 Å above one and clearly further from the slab, so an upright one counts. Any other is called flat, and can be tilted, puckered or even three-dimensional. Either may be a saddle. One under which a bond of the slab has parted counts apart, as reacted. Reactions, alloying and defects weren't searched for. But for their difference, the energies are of the lower of flat and heaped, and a positive binding is a gain.", "known_errors": "This method missed our own marks against measurements. In r²SCAN+rVV10, dimers' binding on metals had a median error of 47% (0.09 eV; always guessing the measured median gives 34%), too strong in 6 of 14, with the right sign in 10 of 11 changes over 0.1 eV. Lone atoms' binding, nearly all on metals, had a median error of 26% (0.53 eV; always guessing the measured median gives 15%), too strong in 21 of 26, with the right sign in 48 of 62 changes over 0.1 eV. Whether the flat cluster of six is the lower gave the observed wetting in 50 of 59 pairs, and wrongly said 'wets' in 9 and 'does not wet' in 0, while guessing that metals alone are wetted gets 50. No nitride, silica or passivated face was among these. A search of twice the effort from another seed, on 25 random pairs of this sort, ended over 0.1 eV lower for 8 of 129 structures and as much higher for 1 (by at most 1.2 eV, or 11% of that one's binding against free atoms). It found 6 forms that the first hadn't, and missed 3. With a denser mesh (and a metal one layer thicker) or a wider sheet, the binding per atom of 12 clusters of four against free atoms moved by at most 0.09 eV (2%). Heaped less flat moved by at most 0.11 eV (10% of its mean size), but for one case whose new search missed the lowest heap, by 2.0 eV.", "doubts": ["Some of these results are doubtful; see the notes after them."], "energies_eV": {"heaped less flat, for the whole cluster (positive if flat is lower)": {"PBEsol": 0.63, "r²SCAN+rVV10": 1.43, "RPBE": 1.06}, "binding per atom, against lone adatoms": {"PBEsol": 0.21, "r²SCAN+rVV10": 0.0, "RPBE": -0.07}, "binding of the last atom, against a lone adatom": {"PBEsol": 0.43, "r²SCAN+rVV10": 0.13}, "binding per atom, against free atoms": {"PBEsol": 4.18, "r²SCAN+rVV10": 3.9, "RPBE": 3.09}, "binding against two clusters, of 4 and 2 atoms": {"PBEsol": 0.46, "RPBE": 0.4}, "binding against two clusters, of 3 and 3 atoms": {"PBEsol": 0.53, "r²SCAN+rVV10": 0.36, "RPBE": 0.31}}, "agreement_on_the_sign": {"heaped less flat, for the whole cluster (positive if flat is lower)": "all 3 methods agree", "binding per atom, against lone adatoms": "the methods disagree"}, "reacted_over_the_lowest_intact_in_PBEsol_eV": -1.19, "structures_in_PBEsol": {"surface_cell_ang": [[11.25, 0.0], [-4.16, 10.45]], "flat": {"shape": "planar", "raised_atoms": 0, "distances_between_neighbours_ang": [2.24, 2.6, 2.61, 2.65, 2.78, 2.8, 2.83, 2.91, 2.98], "each_atom's_nearest_in_the_slab_ang": ["O 1.87, O 2.14", "O 1.86, O 2.10", "O 1.86, O 2.03", "O 1.84", "O 1.79, O 1.83", "O 1.97, O 1.99"], "heights_over_the_clean_slab's_highest_atom_but_H_ang": [0.69, 0.71, 0.65, 0.92, 0.26, 0.63], "largest_move_of_a_slab_atom_but_H_ang": 0.42, "bader_charge_e": 4.35, "atoms'_Hirshfeld_moments_muB": [3.6, -3.8, 3.3, -3.0, 2.1, -3.9], "moment_of_the_cell_muB": 2.5, "work_function_eV": 4.37, "binding_within_the_cluster_lifted_off_and_frozen_eV": 7.93, "binding_of_that_frozen_cluster_to_the_slab_eV": 17.15, "distance_to_its_periodic_image_ang": 5.0, "atoms_from_its_middle_ang": ["Mn -2.36 0.07 0.04", "Mn -1.81 2.85 0.07", "Mn 0.28 1.30 0.01", "Mn -0.15 -1.30 0.27", "Mn 1.44 -2.72 -0.38", "Mn 2.61 -0.21 -0.02"], "nearest_slab_atoms_ang": ["O 1.15 -4.48 -0.36", "O 0.92 -2.09 -2.02", "O -1.35 -2.50 -0.44", "O 1.88 2.13 -0.44", "O -0.55 4.11 -0.47", "O -3.91 -0.83 -0.47", "O 4.38 0.48 -0.51", "O 2.27 -0.07 -1.98", "O -0.34 1.69 -1.88", "O -2.95 3.48 -1.57", "O -1.71 -0.32 -1.95", "Ru 2.99 -1.97 -1.95", "Ru -2.36 1.55 -1.86", "Ru -0.24 -3.71 -1.79", "Ru 0.29 -0.21 -1.92", "Ru 3.33 1.58 -1.81", "Ru -2.79 -1.94 -1.78", "Ru 0.78 3.32 -1.79", "O 3.55 -3.84 -1.81", "Ru -1.78 5.09 -1.74", "O -4.34 1.46 -1.77", "O 1.06 -4.57 -2.98", "O 4.90 -1.84 -1.72"]}, "heaped": {"shape": "three-dimensional", "raised_atoms": 1, "distances_between_neighbours_ang": [2.25, 2.33, 2.46, 2.5, 2.56, 2.77, 2.82, 2.83, 2.88], "each_atom's_nearest_in_the_slab_ang": ["Ru 2.85, O 3.18, O 3.22", "O 1.95, O 2.04, O 2.07", "O 1.83, O 1.89", "O 1.77, O 1.86", "O 1.88, O 1.90", "O 1.85"], "heights_over_the_clean_slab's_highest_atom_but_H_ang": [1.54, 0.5, 0.42, 0.24, 0.59, 0.95], "largest_move_of_a_slab_atom_but_H_ang": 0.41, "bader_charge_e": 3.93, "atoms'_Hirshfeld_moments_muB": [3.5, -3.5, 2.9, -1.5, -3.1, 3.6], "moment_of_the_cell_muB": 4.9, "work_function_eV": 4.37, "binding_within_the_cluster_lifted_off_and_frozen_eV": 8.56, "binding_of_that_frozen_cluster_to_the_slab_eV": 15.89, "distance_to_its_periodic_image_ang": 6.2, "atoms_from_its_middle_ang": ["Mn 0.22 0.24 0.83", "Mn 2.56 0.38 -0.21", "Mn 1.34 -2.16 -0.29", "Mn -0.95 -1.18 -0.47", "Mn -0.63 2.35 -0.12", "Mn -2.54 0.37 0.24"], "nearest_slab_atoms_ang": ["O -1.55 -2.84 -0.48", "O 1.11 -1.94 -2.09", "O -3.85 -0.70 -0.52", "O -1.54 -0.18 -1.92", "O -0.48 4.17 -0.52", "O 1.35 -4.03 -0.54", "O -0.17 1.84 -1.88", "O 2.47 0.12 -2.13", "O 4.53 0.71 -0.62", "O 2.16 2.37 -0.60", "Ru -2.73 -1.82 -1.86", "Ru 0.51 -0.05 -1.99", "Ru -2.21 1.76 -1.83", "Ru 3.53 1.80 -1.93", "Ru 3.13 -1.80 -2.01", "Ru -0.12 -3.52 -1.85", "Ru 0.94 3.48 -1.84", "O -4.18 1.65 -1.75", "O -2.80 3.65 -1.76", "O -1.43 -2.70 -3.08", "O 3.64 -3.68 -1.80", "Ru -5.24 0.01 -1.78"]}, "reacted": {"shape": "three-dimensional", "distances_between_neighbours_ang": [2.29, 2.4, 2.52, 2.64, 2.64, 2.67, 2.76, 2.78, 2.89], "each_atom's_nearest_in_the_slab_ang": ["O 1.82, O 1.84, O 1.86", "O 1.84, O 1.88", "O 1.89, O 1.91", "O 1.87", "O 1.86, O 1.93", "O 1.76, O 1.87"], "heights_over_the_clean_slab's_highest_atom_but_H_ang": [0.58, 0.42, 0.48, 1.54, 1.01, 0.21], "slab_bonds_parted": {"O–Ru": 2}, "largest_move_of_a_slab_atom_but_H_ang": 3.99, "bader_charge_e": 4.8, "atoms'_Hirshfeld_moments_muB": [2.6, 3.0, -3.2, -3.4, -3.4, 1.7], "moment_of_the_cell_muB": 1.2, "work_function_eV": 4.46, "distance_to_its_periodic_image_ang": 6.1, "atoms_from_its_middle_ang": ["Mn 0.65 -2.47 -0.12", "Mn -2.66 -0.15 -0.29", "Mn -1.29 2.15 -0.23", "Mn -0.27 -0.19 0.84", "Mn 2.56 -0.49 0.30", "Mn 1.01 1.16 -0.50"], "nearest_slab_atoms_ang": ["O 1.66 2.79 -0.50", "O 0.57 -4.24 -0.55", "O -2.38 -0.20 -2.11", "O 1.13 -1.36 1.27", "O 0.25 -1.95 -1.86", "O 3.87 0.55 -0.51", "O 1.61 0.08 -1.90", "O -4.41 -0.75 -0.56", "O -1.03 1.85 -2.07", "O -1.26 4.02 -0.58", "Ru 2.81 1.72 -1.86", "Ru -0.43 -0.05 -1.96", "Ru 2.30 -1.85 -1.84", "Ru -3.38 -1.92 -1.91", "Ru -3.05 1.74 -2.01", "Ru 0.21 3.43 -1.85", "Ru -0.89 -3.59 -1.88", "O 4.28 -1.74 -1.76", "O 1.52 2.60 -3.09", "O 2.91 -3.73 -1.80", "O -3.56 3.61 -1.79", "O -4.96 1.56 -1.79"]}}, "lone_adatom": {"binding_against_the_free_atom_eV": {"PBEsol": 3.97, "r²SCAN+rVV10": 3.91, "RPBE": 3.15}, "in_PBEsol": {"each_atom's_nearest_in_the_slab_ang": ["O 1.84, O 1.84"], "heights_over_the_clean_slab's_highest_atom_but_H_ang": [1.19], "largest_move_of_a_slab_atom_but_H_ang": 0.2, "bader_charge_e": 1.1, "atoms'_Hirshfeld_moments_muB": [-4.3], "moment_of_the_cell_muB": 1.2, "work_function_eV": 4.57}}, "free_atom's_unpaired_electrons": {"PBEsol": 5.0, "r²SCAN+rVV10": 5.0, "RPBE": 5.0}, "clean_slab_in_PBEsol": {"work_function_eV": 5.39}, "other_runs": "Those of the lone adatom, the clean slab and the other references are in this pair's record of two atoms, and each smaller cluster's in its own.", "notes_on_the_results": {"doubts": ["With 6 Mn a learned potential gave a lower structure that came too near its periodic image, such as an endless chain, so a larger cell may hold a lower and longer shape.", "With 3, 4, 5 and 6 Mn a reacted structure lies lower in PBEsol, so the intact ones that the energies use are only metastable.", "The clean slab is magnetic in PBEsol, r²SCAN+rVV10 and RPBE, which may be an artefact, and the energies there include whatever of that magnetism the metal quenches."]}, "run_times": ["relaxations with a learned potential, and not DFT, 5 runs (114 atoms): 1 to 33 s each on one shared H100.", "search for a cluster's structures on the learned potential PET-MAD-S v1.6.0 (114 atoms): 1,751 s on 8 vCPUs (AMD EPYC).", "search for a cluster's structures on the learned potential PET-OMat-S v1.0.0 (114 atoms): 788 s on 8 vCPUs (Intel Xeon).", "PBEsol points of a first look at a cluster, in the DFT code, 6 runs (114 atoms): 18 to 27 s each on one H100.", "PBEsol points of a first look at a cluster (first steps chosen on PET-MAD-S v1.6.0, corrected to them), in the DFT code, 13 runs (114 atoms): 31 to 52 s each on one H100.", "PBEsol points of a first look at a cluster (first steps chosen on PET-OMat-S v1.0.0, corrected to them), in the DFT code, 4 runs (114 atoms): 30 to 42 s each on one H100.", "PBEsol points that relax a cluster (first steps chosen on PET-MAD-S v1.6.0, corrected to them), in the DFT code, 8 runs (114 atoms): 44 to 187 s each on one H100.", "PBEsol points that relax a cluster, in the DFT code (114 atoms): 55 s on one H100.", "PBEsol points that relax a cluster, with the search for lower states (first steps chosen on PET-MAD-S v1.6.0, corrected to them), in the DFT code, 4 runs (114 atoms): 76 to 93 s each on one H100.", "r²SCAN+rVV10 points that relax a cluster, with the search for lower states (first steps chosen on PET-MAD-S v1.6.0, corrected to them), in the DFT code, 2 runs (114 atoms): 195 to 202 s each on one H100.", "r²SCAN+rVV10 points that relax a cluster, with the search for lower states, in the DFT code, 2 runs (114 atoms): 66 to 163 s each on one H100.", "RPBE points that relax a cluster, with the search for lower states (first steps chosen on PET-MAD-S v1.6.0, corrected to them), in the DFT code, 2 runs (114 atoms): 157 to 161 s each on one H100.", "RPBE points that relax a cluster, with the search for lower states, in the DFT code (114 atoms): 115 s on one H100.", "PBEsol single points of a cluster lifted off its slab, with the search for lower states, in the DFT code, 2 runs (6 atoms): 14 to 15 s each on one H100."]}